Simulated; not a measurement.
{"formula": "Cu3SbTe4", "space_group": "Pmn2_1", "property": "orbital make-up of the electronic states", "method": {"name": "r²SCAN+rVV10, with Löwdin's projections of the states", "program": "our DFT code", "known_error": "In our tests on 61 crystals, our DFT code and VASP agreed within 0.05 eV on a centre and 1 point on a share nine times in ten, but another choice of orbitals often changes a share by 10 to 60% of itself, and typically moves a centre by 0.1 eV, or by 0.3 for an early metal's d and 0.7 for a metal's p."}, "notes": ["Our DFT code projects the states on free atoms' orbitals, made orthogonal by Löwdin's method, and our own script averages over energy, so counts and shares are approximate.", "A shell's centre is the mean energy of the middle 80% of its filled states, over all its element's atoms, and its marks are the means around their 10% and 90% points. Its count includes its share of the bonds, so a formally empty shell has one too.", "Energies are from the Fermi level, and states are counted down to −12 eV, or −17 for Sb 5s, Sb 5p, Te 5s and Te 5p. A shell may have gaps between its marks, so its centre is a mean and needn't be a level. Weight in a distant band can pull a mark far out, and the centre too.", "Densities of states are of both spins, and are converged to about 5%, except beside narrow peaks and in dips. Those at the Fermi level are averaged over about 0.1 eV, so beside a steep edge they take in its tail.", "The rest of the states lies in shells that aren't named, such as most elements' outer s, or in no orbital, as between the atoms. Most metals' empty p shells aren't projected on, so their neighbours' counts and shares take in part of that weight.", "These states are calculated without spin–orbit coupling, which would split Sb 5p and Te 5p."], "values": {"filled_shells": {"Cu 3d": {"electrons_per_atom": 9.8, "centre_eV": -2.71, "lower_mark_eV": -3.9, "upper_mark_eV": -1.5}, "Sb 5s": {"electrons_per_atom": 1.7, "centre_eV": -10.28, "lower_mark_eV": -13.1, "upper_mark_eV": -5.5}, "Sb 5p": {"electrons_per_atom": 2.9, "centre_eV": null, "lower_mark_eV": null, "upper_mark_eV": -1.5}, "Te 5s": {"electrons_per_atom": 1.8, "centre_eV": -11.81, "lower_mark_eV": -12.9, "upper_mark_eV": -7.1}, "Te 5p": {"electrons_per_atom": 4.5, "centre_eV": -3.41, "lower_mark_eV": -5.5, "upper_mark_eV": -0.8}}, "states_at_the_fermi_level_per_eV_per_atom": 0.39, "mean_states_per_eV_per_atom_in_ranges_from_the_fermi_level": {"−1.5 to 0 eV": 0.64, "−0.3 to 0 eV": 0.31, "0 to 0.3 eV": 0.4, "0 to 1.5 eV": 0.21}, "shares_at_the_fermi_level_percent": {"Te 5p": 64, "Cu 3d": 20, "Sb 5s": 8, "Sb 5p": 3, "Te 5s": 1, "the rest": 4}, "states_at_the_fermi_level_per_eV_per_atom_of_its_element": {"Cu 3d": 0.21, "Sb 5s": 0.24, "Sb 5p": 0.081, "Te 5s": 0.011, "Te 5p": 0.49}}, "structure": {"cell": {"a": 8.509, "b": 7.309, "c": 7.041}, "sites": [["Cu", "2a", 0, 0.1679, 0], ["Cu", "4b", 0.2496, 0.6692, 0.0023], ["Sb", "2a", 0, 0.8321, 0.5012], ["Te", "2a", 0, 0.1934, 0.6397], ["Te", "2a", 0, 0.8342, 0.0973], ["Te", "4b", 0.2285, 0.3477, 0.1419]], "relaxed_in": "r²SCAN+rVV10", "starting_structure": "a guess, made by putting other elements into another crystal's structure, and relaxing or resizing it with learned potentials"}, "ground_state": {"method": "r²SCAN+rVV10", "program": "our DFT code", "energy_above_hull_meV_per_atom": 39, "magnetic_order": "none"}, "notes_on_the_results": {"notes": ["Part of Sb 5p lies far down, among the s bands, which pull its lower mark down to −9.9 eV, and can pull its centre too, which comes out at −4.40 eV, so neither is given as a value.", "Within 1.5 eV of the Fermi level the density of states, per eV and atom and averaged over about 0.1 eV, is highest (1.08) at −1.45 eV. It stays above half of that from −2.98 to −0.58 eV, which reaches beyond those 1.5 eV. Unaveraged, it is under 0.002, as in a gap or a very light band, from about +0.72 to +1.17 eV.", "The remaining notes are on the crystal's structure and ground state.", "Another structure of this formula, one built by analogy with a form of Cu₃SbSe₄, in space group I-42m, lies 11 meV per atom below the crystal."]}, "run_times": {"this_property": ["Our DFT code, r²SCAN+rVV10 single point with density of states (16 atoms, 100 k-points, 720-point k-mesh for the density of states): 2.2 min on 16 vCPUs (AMD EPYC)."]}}